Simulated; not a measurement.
{"material": "I4₁/a CaMoO₄(001) on Fm-3m HfO₂(110)", "family": "junctions of semiconductors and insulators", "design": {"substrate": "HfO2 Fm-3m", "film": "CaMoO4", "fit": 1}, "method": "One abrupt interface between two stoichiometric slabs in vacuum, at 0 K, with the film strained to the substrate. Indices are on the axes of each space group's standard setting. Each crystal was relaxed beforehand in r²SCAN+rVV10 in VASP. The learned potential PET-MAD ranked its faces and endings, and with D3 chose the arrangement, and but for magnetic metals and some other magnets set the film's thinning and inner displacements and each slab's far face, which DFT holds as they are. r²SCAN+rVV10 in our DFT code (PAW, 480 eV, dipole correction) relaxed up to 6 Å on each side of the interface, and the same atoms of each slab alone, for up to three pairs of endings. The values are those of the pair with the highest work of separation less the cost of its two cuts, which is the potential's less what the bare slabs gain in DFT. Band edges are those of the unstrained bulk crystals in HSE06, plus any spin–orbit shift from r²SCAN in VASP, lined up by the atoms' potentials in each slab's middle, and followed to the interface along any field there.", "check_against_measurements": {"summary": "The valence offsets were compared with published measurements on 103 pairs, whatever face was measured, and the conduction offsets on 40, many of them derived from measured gaps. They were 0.91 and 0.93 eV off (root mean square). Half of the valence offsets were within 0.38 eV, but 19 missed by over 1 eV, and the worst by 3.9 eV. Sorted afterwards, those with a face that is said to be made neutral by a partly filled plane, or with a warning of a field, did no better than predicting no change, and those with a gap of over 6 eV were about 1.2 eV off. The work and the dipole are unchecked. About a fifth of the library was added after this comparison: most of its magnets, ordered alloys and semimetals, every crystal of over 24 atoms, and those with Pr, Nd or a noble gas.", "properties": {"valence offset": {"bar": "missed, with a mean error in a change of 0.92 eV, against a bar of 0.35 and 1.76 for predicting no change", "least_change_taken_as_resolved": "0.95 eV"}, "conduction offset": {"bar": "missed, with a mean error in a change of 0.70 eV, against a bar of 0.35 and 1.42 for predicting no change", "least_change_taken_as_resolved": "0.95 eV"}}}, "known_limit": "Our DFT code often warns that a k-mesh, which is shifted off Γ, lacks the crystal's symmetry. For 107 bulk crystals with that warning, the HSE06 gaps were within 0.1 eV of VASP's. Its effect on the slabs is untested.", "warnings": ["Nothing tests how far the two crystals would react in time, or whether this interface could be grown. Other faces, endings or oxygen contents can give very different values."], "substrate": {"formula": "HfO2", "space_group": "Fm-3m", "lattice_lengths_A": [5.038, 5.038, 5.038], "face": "(110)", "cells_in_the_ending": 1, "outer_planes_before_relaxing": "HfO₂, HfO₂ at 1.8 Å", "on_the_relaxed_bare_face": "each element's outermost atom lies at a depth of 0.0 Å for O and 0.3 Å for Hf", "hse06_gap_eV": 5.43, "r2scan_rvv10_gap_without_spin_orbit_coupling_eV": 4.29, "spin_orbit_coupling_included": true, "bare_ionisation_energy_eV": 6.61, "bare_electron_affinity_eV": 1.18}, "film": {"formula": "CaMoO4", "space_group": "I4_1/a", "lattice_lengths_A": [5.209, 5.209, 11.305], "face": "(001)", "cells_in_the_ending": 1, "outer_planes_before_relaxing": "O₂, CaMo at 1.0 Å, O₂ at 1.9 Å, O₂ at 2.8 Å", "on_the_relaxed_bare_face": "each element's outermost atom lies at a depth of 0.0 Å for O, 1.0 Å for Mo and 1.0 Å for Ca", "note": "The lattice lengths are the unstrained crystal's, and the bare levels the strained film's.", "hse06_gap_eV": 4.82, "r2scan_rvv10_gap_without_spin_orbit_coupling_eV": 3.75, "spin_orbit_coupling_included": true, "bare_ionisation_energy_eV": 8.46, "bare_electron_affinity_eV": 3.64}, "fit": "2 cells of CaMoO₄(001) on 3 of HfO₂(110), with [100] along [001], in 53.8 Å² and 183 atoms; the film is strained by +2.6% and −3.3% in the plane and +0.7% along its normal", "values": {"valence_offset_eV": -1.53, "conduction_offset_eV": -2.14, "work_of_separation_J_per_m2": 1.03, "shortest_distance_across_A": 2.23, "interface_dipole_eV": 0.32, "alignment": "staggered (type II), with the lower conduction edge in CaMoO₄ and the higher valence edge in HfO₂"}, "standard_errors": {}, "definitions": {"valence_offset_eV": "The film's valence edge less the substrate's.", "conduction_offset_eV": "The film's conduction edge less the substrate's.", "work_of_separation_J_per_m2": "The energy to part the interface into two relaxed slabs, with the film still strained.", "shortest_distance_across_A": "The shortest distance between an atom of the substrate and one of the film.", "interface_dipole_eV": "How far joining raises the film's levels against the substrate's, from where a common vacuum level puts them."}, "search": ["the learned potential PET-MAD, with D3's dispersion, relaxed 32 placings, and has a work of separation of 1.06 J/m² for this one", "HfO₂ ends, before relaxing and in one cell of its face, in HfO₂, HfO₂ at 1.8 Å", "CaMoO₄ ends, before relaxing and in one cell of its face, in O₂, CaMo at 1.0 Å, O₂ at 1.9 Å, O₂ at 2.8 Å"], "other_endings": [], "bonding": "shortest distance across 2.23 Å (O–Hf, the film's atom first); contacts within 1.17 times their covalent radii and 0.7 Å of both atoms' shortest: O–Hf 7.4 per nm² at 2.23–2.37 Å, Ca–O 5.6 per nm² at 2.24–2.44 Å", "structure": {"cell_A": [[0.0, 5.038, 0.0], [-10.687, 0.0, 0.0], [0.0, 0.0, 51.84]], "symbols": "Hf O O Hf O O Hf O O Hf O O Hf O O Hf O O Hf O O Hf O O Hf O O Hf O O Hf O O Hf O O Hf O O Hf O O Hf O O Hf O O Hf O O Hf O O Hf O O Hf O O Hf O O Hf O O Hf O O Hf O O Hf O O Hf O O Hf O O Hf O O Hf O O Hf O O Hf O O Hf O O Hf O O O O Ca Mo O O O O Ca Mo O O O O Ca Mo O O O O Ca Mo O O O O Ca Mo O O O O Ca Mo O O O O Ca Mo O O O O Ca Mo O O O O Ca Mo O O O O Ca Mo O O O O Ca Mo O O O O Ca Mo O O O O Ca Mo O O O O Ca Mo O O", "substrate_atoms": 99, "positions_from_the_learned_potential_A": [[-3.56, 5.03, 6.84], [-5.34, 1.21, 6.59], [-5.34, 3.82, 6.58], [-5.34, 2.52, 8.24], [-3.56, 3.76, 8.41], [-7.12, 1.26, 8.41], [-7.13, 0.0, 10.26], [-5.34, 1.26, 10.19], [-5.34, 3.78, 10.19], [-5.34, 2.52, 11.98], [-7.12, 3.78, 11.98], [-3.56, 1.26, 11.98], [-7.12, 0.0, 13.76], [-5.34, 1.26, 13.76], [-5.34, 3.78, 13.76], [-5.34, 2.52, 15.54], [-7.12, 3.78, 15.54], [-7.12, 1.26, 15.54], [-7.12, 0.0, 17.32], [-5.34, 1.26, 17.32], [-5.34, 3.78, 17.32], [-5.34, 2.52, 19.1], [-7.12, 3.78, 19.1], [-7.12, 1.26, 19.1], [-7.12, 5.03, 20.84], [-5.33, 1.36, 20.86], [-5.35, 3.9, 20.88], [-5.32, 2.37, 22.75], [-7.16, 3.58, 22.62], [-7.14, 1.09, 22.58], [-7.02, 4.88, 24.22], [-5.44, 1.14, 24.41], [-5.35, 3.68, 24.31], [-10.69, 5.03, 6.84], [-1.78, 1.21, 6.59], [-1.78, 3.82, 6.58], [-1.78, 2.52, 8.24], [-10.69, 3.76, 8.41], [-3.56, 1.26, 8.41], [-3.56, 0.0, 10.26], [-1.78, 1.26, 10.19], [-1.78, 3.78, 10.19], [-1.78, 2.52, 11.98], [-3.56, 3.78, 11.98], [-0.0, 1.26, 11.98], [-3.56, 0.0, 13.76], [-1.78, 1.26, 13.76], [-1.78, 3.78, 13.76], [-1.78, 2.52, 15.54], [-3.56, 3.78, 15.54], [-3.56, 1.26, 15.54], [-3.56, 0.0, 17.32], [-1.78, 1.26, 17.32], [-1.78, 3.78, 17.32], [-1.78, 2.52, 19.1], [-3.56, 3.78, 19.1], [-3.56, 1.26, 19.1], [-3.53, 5.01, 20.87], [-1.75, 1.54, 21.02], [-1.72, 4.06, 20.75], [-1.85, 2.25, 23.12], [-3.45, 3.57, 22.55], [-3.59, 1.03, 22.74], [-3.66, 4.8, 24.36], [-1.7, 0.7, 24.55], [-2.66, 3.11, 24.86], [-7.12, 5.03, 6.84], [-8.91, 1.21, 6.59], [-8.91, 3.82, 6.58], [-8.9, 2.52, 8.24], [-7.12, 3.76, 8.41], [-10.69, 1.26, 8.41], [-0.0, 0.0, 10.26], [-8.91, 1.26, 10.19], [-8.91, 3.78, 10.19], [-8.91, 2.52, 11.98], [0.0, 3.78, 11.98], [-7.12, 1.26, 11.98], [0.0, 0.0, 13.76], [-8.91, 1.26, 13.76], [-8.91, 3.78, 13.76], [-8.91, 2.52, 15.54], [0.0, 3.78, 15.54], [0.0, 1.26, 15.54], [0.0, 0.0, 17.32], [-8.91, 1.26, 17.32], [-8.91, 3.78, 17.32], [-8.91, 2.52, 19.1], [0.0, 3.78, 19.1], [0.0, 1.26, 19.1], [-0.04, 0.11, 20.81], [-8.92, 1.49, 20.88], [-9.02, 3.98, 21.03], [-8.93, 2.44, 22.79], [-0.13, 3.43, 23.22], [-10.55, 0.96, 22.75], [-10.39, 5.0, 24.52], [-8.68, 1.22, 24.51], [-8.73, 3.75, 24.72], [-3.97, 3.18, 45.26], [-6.94, 1.45, 45.26], [-5.45, 4.83, 44.22], [-8.12, 2.31, 44.3], [-3.66, 1.05, 43.37], [-7.24, 3.58, 43.37], [-4.62, 3.55, 42.4], [-6.28, 1.08, 42.41], [-8.12, 4.83, 41.48], [-5.45, 2.31, 41.44], [-4.17, 1.52, 40.49], [-6.73, 3.09, 40.49], [-6.73, 0.56, 39.58], [-4.18, 4.06, 39.57], [-8.12, 2.31, 38.6], [-5.45, 4.83, 38.61], [-6.26, 3.59, 37.62], [-4.64, 1.04, 37.62], [-7.31, 1.03, 36.74], [-3.59, 3.59, 36.74], [-5.45, 2.31, 35.76], [-8.12, 4.83, 35.76], [-6.85, 4.06, 34.79], [-4.05, 0.56, 34.78], [-4.05, 3.08, 33.89], [-6.85, 1.54, 33.88], [-5.45, 4.83, 32.92], [-8.12, 2.31, 32.92], [-3.58, 1.07, 31.93], [-7.31, 3.56, 31.94], [-4.58, 3.42, 30.94], [-6.34, 1.3, 30.78], [-8.11, 4.87, 30.12], [-5.4, 2.39, 29.76], [-4.22, 1.17, 29.05], [-6.5, 3.71, 29.03], [-6.49, 1.27, 28.04], [-4.21, 3.6, 28.22], [-8.25, 2.46, 26.63], [-5.4, 4.9, 27.56], [-6.61, 4.27, 26.42], [-4.09, 0.41, 26.44], [-9.31, 3.18, 45.26], [-1.59, 1.45, 45.26], [-0.11, 4.83, 44.22], [-2.78, 2.31, 44.3], [-9.0, 1.05, 43.37], [-1.89, 3.58, 43.37], [-9.96, 3.55, 42.4], [-0.94, 1.08, 42.41], [-2.78, 4.83, 41.48], [-0.11, 2.31, 41.44], [-9.51, 1.52, 40.49], [-1.39, 3.09, 40.49], [-1.38, 0.56, 39.58], [-9.52, 4.06, 39.57], [-2.78, 2.31, 38.6], [-0.11, 4.83, 38.61], [-0.91, 3.59, 37.62], [-9.98, 1.04, 37.62], [-1.97, 1.03, 36.74], [-8.93, 3.59, 36.74], [-0.1, 2.31, 35.76], [-2.78, 4.83, 35.76], [-1.5, 4.06, 34.79], [-9.39, 0.56, 34.78], [-9.4, 3.08, 33.89], [-1.5, 1.54, 33.88], [-0.11, 4.83, 32.92], [-2.78, 2.31, 32.92], [-8.93, 1.07, 31.93], [-1.97, 3.56, 31.94], [-9.96, 3.5, 31.03], [-0.96, 1.12, 31.05], [-2.8, 4.76, 30.09], [-0.1, 2.29, 30.06], [-9.64, 1.3, 29.12], [-1.22, 3.2, 28.99], [-1.5, 0.6, 28.3], [-9.33, 3.89, 28.3], [-2.62, 2.27, 26.96], [-0.06, 4.79, 27.63], [-0.54, 3.73, 26.31], [-10.13, 0.99, 26.51]], "relaxed_positions_A": [[-3.56, 5.03, 6.84], [-5.34, 1.21, 6.59], [-5.34, 3.82, 6.58], [-5.34, 2.52, 8.24], [-3.56, 3.76, 8.41], [-7.12, 1.26, 8.41], [-7.13, 0.0, 10.26], [-5.34, 1.26, 10.19], [-5.34, 3.78, 10.19], [-5.34, 2.52, 11.98], [-7.12, 3.78, 11.98], [-3.56, 1.26, 11.98], [-7.12, 0.0, 13.76], [-5.34, 1.26, 13.76], [-5.34, 3.78, 13.76], [-5.34, 2.52, 15.54], [-7.12, 3.78, 15.54], [-7.12, 1.26, 15.54], [-7.12, 0.0, 17.32], [-5.34, 1.26, 17.32], [-5.34, 3.78, 17.32], [-5.34, 2.52, 19.1], [-7.12, 3.78, 19.1], [-7.12, 1.26, 19.1], [-7.11, 5.03, 20.84], [-5.33, 1.37, 20.87], [-5.35, 3.91, 20.89], [-5.32, 2.37, 22.75], [-7.16, 3.57, 22.62], [-7.15, 1.09, 22.59], [-7.02, 4.89, 24.22], [-5.46, 1.16, 24.43], [-5.34, 3.7, 24.3], [-10.69, 5.03, 6.84], [-1.78, 1.21, 6.59], [-1.78, 3.82, 6.58], [-1.78, 2.52, 8.24], [-10.69, 3.76, 8.41], [-3.56, 1.26, 8.41], [-3.56, 0.0, 10.26], [-1.78, 1.26, 10.19], [-1.78, 3.78, 10.19], [-1.78, 2.52, 11.98], [-3.56, 3.78, 11.98], [0.0, 1.26, 11.98], [-3.56, 0.0, 13.76], [-1.78, 1.26, 13.76], [-1.78, 3.78, 13.76], [-1.78, 2.52, 15.54], [-3.56, 3.78, 15.54], [-3.56, 1.26, 15.54], [-3.56, 0.0, 17.32], [-1.78, 1.26, 17.32], [-1.78, 3.78, 17.32], [-1.78, 2.52, 19.1], [-3.56, 3.78, 19.1], [-3.56, 1.26, 19.1], [-3.53, 5.01, 20.87], [-1.75, 1.53, 21.02], [-1.72, 4.05, 20.76], [-1.85, 2.26, 23.11], [-3.45, 3.57, 22.55], [-3.59, 1.04, 22.74], [-3.66, 4.8, 24.36], [-1.69, 0.72, 24.58], [-2.66, 3.12, 24.86], [-7.12, 5.03, 6.84], [-8.91, 1.21, 6.59], [-8.91, 3.82, 6.58], [-8.9, 2.52, 8.24], [-7.12, 3.76, 8.41], [-10.69, 1.26, 8.41], [-0.0, 0.0, 10.26], [-8.91, 1.26, 10.19], [-8.91, 3.78, 10.19], [-8.91, 2.52, 11.98], [0.0, 3.78, 11.98], [-7.12, 1.26, 11.98], [0.0, 0.0, 13.76], [-8.91, 1.26, 13.76], [-8.91, 3.78, 13.76], [-8.91, 2.52, 15.54], [0.0, 3.78, 15.54], [0.0, 1.26, 15.54], [0.0, 0.0, 17.32], [-8.91, 1.26, 17.32], [-8.91, 3.78, 17.32], [-8.91, 2.52, 19.1], [0.0, 3.78, 19.1], [0.0, 1.26, 19.1], [-0.05, 0.11, 20.81], [-8.92, 1.49, 20.89], [-9.02, 3.98, 21.04], [-8.93, 2.44, 22.77], [-0.13, 3.43, 23.22], [-10.56, 0.97, 22.75], [-10.4, 5.01, 24.52], [-8.68, 1.24, 24.52], [-8.73, 3.76, 24.73], [-3.96, 3.15, 45.23], [-6.94, 1.43, 45.23], [-5.45, 4.81, 44.19], [-8.12, 2.29, 44.27], [-3.66, 1.02, 43.34], [-7.24, 3.55, 43.35], [-4.62, 3.53, 42.38], [-6.28, 1.05, 42.38], [-8.12, 4.81, 41.46], [-5.45, 2.29, 41.41], [-4.17, 1.5, 40.46], [-6.73, 3.07, 40.46], [-6.72, 0.54, 39.55], [-4.17, 4.03, 39.54], [-8.12, 2.29, 38.58], [-5.45, 4.81, 38.58], [-6.25, 3.57, 37.59], [-4.64, 1.01, 37.6], [-7.31, 1.01, 36.71], [-3.58, 3.57, 36.71], [-5.45, 2.29, 35.73], [-8.12, 4.81, 35.73], [-6.84, 4.04, 34.76], [-4.05, 0.54, 34.76], [-4.05, 3.06, 33.86], [-6.85, 1.52, 33.86], [-5.45, 4.81, 32.89], [-8.12, 2.29, 32.89], [-3.58, 1.05, 31.91], [-7.31, 3.53, 31.91], [-4.59, 3.4, 30.95], [-6.31, 1.25, 30.82], [-8.1, 4.85, 30.08], [-5.41, 2.35, 29.77], [-4.22, 1.14, 29.05], [-6.51, 3.65, 29.04], [-6.5, 1.22, 28.09], [-4.2, 3.58, 28.25], [-8.25, 2.45, 26.59], [-5.39, 4.87, 27.57], [-6.58, 4.23, 26.42], [-4.1, 0.4, 26.45], [-9.31, 3.15, 45.23], [-1.59, 1.43, 45.23], [-0.11, 4.81, 44.19], [-2.78, 2.29, 44.27], [-9.0, 1.02, 43.34], [-1.89, 3.55, 43.35], [-9.96, 3.53, 42.38], [-0.93, 1.05, 42.38], [-2.78, 4.81, 41.46], [-0.1, 2.29, 41.41], [-9.51, 1.5, 40.46], [-1.39, 3.07, 40.46], [-1.38, 0.54, 39.55], [-9.52, 4.03, 39.54], [-2.78, 2.29, 38.58], [-0.1, 4.81, 38.58], [-0.91, 3.57, 37.59], [-9.98, 1.01, 37.6], [-1.96, 1.01, 36.71], [-8.93, 3.57, 36.71], [-0.1, 2.29, 35.73], [-2.77, 4.81, 35.73], [-1.5, 4.04, 34.76], [-9.39, 0.54, 34.76], [-9.4, 3.06, 33.86], [-1.5, 1.52, 33.86], [-0.1, 4.81, 32.89], [-2.78, 2.29, 32.89], [-8.93, 1.05, 31.91], [-1.97, 3.53, 31.91], [-9.96, 3.49, 31.04], [-0.96, 1.09, 31.06], [-2.79, 4.72, 30.05], [-0.09, 2.26, 30.06], [-9.62, 1.3, 29.11], [-1.23, 3.15, 28.99], [-1.49, 0.56, 28.3], [-9.34, 3.87, 28.31], [-2.58, 2.25, 26.92], [-0.05, 4.77, 27.61], [-0.53, 3.69, 26.3], [-10.12, 0.98, 26.51]], "largest_force_eV_per_A": 0.036}, "run_times": ["structure search with the learned potential PET-MAD and D3 (183 atoms): 593 s on 16 vCPUs (Intel Xeon).", "r²SCAN+rVV10 potentials and edges of a bulk crystal in our DFT code, 2 runs (3 to 12 atoms): 6 to 7 s each on 16 vCPUs (AMD EPYC, Intel Xeon).", "HSE06 band edges of a bulk crystal in our DFT code, 2 runs (3 to 12 atoms): 8 to 10 s each on 16 vCPUs (AMD EPYC, Intel Xeon).", "r²SCAN+rVV10 relaxation of a slab in our DFT code, 3 runs (84 to 183 atoms): 55 to 854 s each on 16 vCPUs (AMD EPYC, Intel Xeon).", "r²SCAN+rVV10 single point of a slab in our DFT code, 3 runs (84 to 183 atoms): 27 to 178 s each on 16 vCPUs (AMD EPYC, Intel Xeon)."]}